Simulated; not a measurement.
{"formula": "Ti3Ga5", "space_group": "Cmcm", "property": "orbital make-up of the electronic states", "method": {"name": "r²SCAN, with Löwdin's projections of the states", "program": "our DFT code", "known_error": "In our tests on 61 crystals, our DFT code and VASP agreed within 0.05 eV on a centre and 1 point on a share nine times in ten, but another choice of orbitals often changes a share by 10 to 60% of itself, and typically moves a centre by 0.1 eV, or by 0.3 for an early metal's d and 0.7 for a metal's p."}, "notes": ["Our DFT code projects the states on free atoms' orbitals, made orthogonal by Löwdin's method, and our own script averages over energy, so counts and shares are approximate.", "A shell's centre is the mean energy of the middle 80% of its filled states, over all its element's atoms, and its marks are the means around their 10% and 90% points. Its count includes its share of the bonds, so a formally empty shell has one too.", "Energies are from the Fermi level, and states are counted down to −17 eV. A shell may have gaps between its marks, so its centre is a mean and needn't be a level. Weight in a distant band can pull a mark far out, and the centre too.", "Densities of states are of both spins, and are converged to about 5%, except beside narrow peaks and in dips. Those at the Fermi level are averaged over about 0.1 eV, so beside a steep edge they take in its tail.", "The rest of the states lies in shells that aren't named, such as most elements' outer s, or in no orbital, as between the atoms. Most metals' empty p shells aren't projected on, so their neighbours' counts and shares take in part of that weight."], "values": {"filled_shells": {"Ti 3d": {"electrons_per_atom": 3.0, "centre_eV": -1.69, "lower_mark_eV": -5.0, "upper_mark_eV": -0.3}, "Ga 4s": {"electrons_per_atom": 1.0, "centre_eV": -6.97, "lower_mark_eV": -10.6, "upper_mark_eV": -2.9}, "Ga 4p": {"electrons_per_atom": 2.3, "centre_eV": -3.78, "lower_mark_eV": -8.6, "upper_mark_eV": -1.1}}, "states_at_the_fermi_level_per_eV_per_atom": 0.45, "mean_states_per_eV_per_atom_in_ranges_from_the_fermi_level": {"−1.5 to 0 eV": 0.57, "−0.3 to 0 eV": 0.56, "0 to 0.3 eV": 0.38, "0 to 1.5 eV": 0.78}, "shares_at_the_fermi_level_percent": {"Ti 3d": 77, "Ga 4p": 18, "Ga 4s": 2, "the rest": 3}, "states_at_the_fermi_level_per_eV_per_atom_of_its_element": {"Ti 3d": 0.94, "Ga 4s": 0.015, "Ga 4p": 0.13}}, "structure": {"cell": {"a": 8.402, "b": 6.779, "c": 8.713}, "sites": [["Ti", "4c", 0, 0.1245, 0.25], ["Ti", "8e", 0.2921, 0, 0], ["Ga", "4c", 0, 0.503, 0.25], ["Ga", "8f", 0, 0.1879, 0.5445], ["Ga", "8g", 0.2161, 0.7888, 0.25]], "relaxed_in": "r²SCAN", "starting_structure": "a guess, made by putting other elements into another crystal's structure, and relaxing or resizing it with learned potentials"}, "ground_state": {"method": "r²SCAN", "program": "our DFT code", "energy_above_hull_meV_per_atom": 44, "magnetic_order": "none"}, "notes_on_the_results": {"notes": ["Within 1.5 eV of the Fermi level the density of states, per eV and atom and averaged over about 0.1 eV, is highest (1.27) at +1.45 eV. Within 1.5 eV of the Fermi level it is lowest (0.36) at +0.15 eV.", "The remaining notes are on the crystal's structure and ground state.", "Another structure of this formula, one built by analogy with a form of Ti₃Al₅, in space group Pmmm, lies 25 meV per atom below the crystal."]}, "run_times": {"this_property": ["Our DFT code, r²SCAN single point with density of states (16 atoms, 196 k-points, 1,352-point k-mesh for the density of states): 43 s on 16 vCPUs (Intel Xeon)."]}}